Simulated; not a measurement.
{"formula": "CsAt2", "space_group": "I4/mmm", "property": "band gap", "method": {"name": "HSE06, without phonons or spin–orbit coupling, but for the values that name the coupling", "program": "dft", "known_error": "We have no test against measurement on compounds of Po or At, and in our tests on 56 of Tl, Pb or Bi, HSE06 without spin–orbit coupling missed the measured gap by 0.5 eV on average, and was usually too wide."}, "notes": ["HSE06's band edges were sought on its k-mesh, at points where the ground state's bands lie at or near their edges, and where its own levels pointed to a narrower gap. So a place that symmetry doesn't fix is usually taken from those bands, and is only rough.", "The change that spin–orbit coupling makes to the gap is from HSE06 made self-consistent with it.", "In our tests on 16 gaps under 4 eV, HSE06 with the coupling was 0.2 eV narrower than measured on average, and it can be 1 eV narrower in an ionic crystal.", "Coordinates of k are in the reciprocal axes of the conventional cell.", "The remaining notes are on the crystal's structure and ground state.", "Nearly all the compounds of At from which the hull is built are copies of like elements' compounds, so a missing competing phase is likelier than usual.", "Spin–orbit coupling, left out unless a result names it, is strong in At. In our r²SCAN tests it raised four astatides' formation energies by 0.2 eV per At atom, lowered KAtF₄'s by as much, and narrowed the astatides' gaps by up to 0.9 eV."], "values": {"band_gap_eV": 1.78, "gap_type": "indirect", "valence_top_at": "near k = (0.27, 0.01, 0.99)", "conduction_bottom_at": "zone-boundary point k = (0, 0, 1)", "least_direct_gap_eV": 1.86, "least_direct_gap_at": "zone-boundary point k = (0, 0, 1)", "band_gap_with_spin_orbit_eV": 1.34, "gap_type_with_spin_orbit": "direct, or nearly so", "least_direct_gap_with_spin_orbit_eV": 1.34}, "structure": {"cell": {"a": 5.148, "c": 25.026}, "sites": [["Cs", "4e", 0, 0, 0.1415], ["At", "4e", 0, 0, 0.3031], ["At", "4e", 0, 0, 0.4386]], "relaxed_in": "r²SCAN+rVV10", "starting_structure": "a guess, made by putting other elements into another crystal's structure, with its cell estimated from like compounds, by learned potentials and a fit to DFT's volumes"}, "ground_state": {"method": "r²SCAN+rVV10", "program": "dft", "energy_above_hull_meV_per_atom": 33, "band_gap_eV": 1.49, "band_gap_with_spin_orbit_eV": 0.99, "magnetic_order": "none"}, "notes_on_the_results": {"notes": ["The remaining notes are on the crystal's structure and ground state.", "The crystal's relaxation began in space group P-1 with 6 atoms in the primitive cell, and ended within 0.03 Å of the higher symmetry of space group I4/mmm."]}, "run_times": {"this_property": ["HSE06 single point with band energies (6 atoms, 50 k-points, bands at 8 k-points): 40 s on 32 vCPUs (Intel Xeon).", "HSE06 single point with band energies (6 atoms, 16 k-points, bands at 2 k-points): 21 s on 16 vCPUs (Intel Xeon).", "HSE06+SOC single point with band energies (6 atoms, 16 k-points, bands at 2 k-points): 25 min on 16 vCPUs (Intel Xeon).", "Together these used 7.2 vCPU-hours."]}}